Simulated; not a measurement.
{"series": "Local modes of Cl_Se–N_Se(0) across hosts", "what_changes": "the host", "about": "These values are gathered from the members' own records, and the series may have further members that aren't given here. A pair of members is compared in the methods that have both. The methods disagree on it if two put it in opposite orders, each by more than any stated margin, and it's otherwise too close to tell if one is within that margin. Signs are counted likewise. A percentage is null where the mean size is within the margin. Agreement between methods doesn't show that they're right.", "quantities": [{"quantity": "the harmonic wavenumber of the highest local vibrational mode of the defect's light atoms and their neighbours, in cm⁻¹", "methods_and_checks": ["Plane-wave PAW DFT in VASP, by finite displacements, in cells of 64 to 224 sites. Each method relaxes the defect itself, on one fixed lattice. A mode counts as local only outside the host's phonon bands, so a defect with none may still vibrate faster than one whose mode lies in a gap between them. Another method's value is for the mode that is highest in r²SCAN, though it may not be that method's own highest. It's r²SCAN's value times their ratio, which may be from a smaller cell or fewer k-points. A small v is a vacancy. For modes of heavier atoms, r²SCAN passed a check against 45 measured lines in semiconductors, with none in an oxide. It found no mode for one. Its harmonic values of the rest were 2.0% off on average and 9% at worst, and its changes between defects in one host were 8% off, with the right sign in 269 of the 270 that were over 3%. HSE06 was about 2% off, and PBEsol and RPBE 3 to 4% too low."], "members": [{"member": "bulk 2H-WSe₂", "note": "In r²SCAN it lies 96% above the host's phonon bands. The light atom with the largest share is N (96%), which is nearest to W at 1.99 Å and W at 1.99 Å.", "r²SCAN": 613.0, "HSE06": 616.0, "PBEsol": 607.0, "RPBE": 595.0}, {"member": "zinc-blende ZnSe", "note": "In r²SCAN it lies 139% above the host's phonon bands. The light atom with the largest share is N (91%), which is nearest to Zn at 1.92 Å and Zn at 1.97 Å.", "r²SCAN": 594.0, "HSE06": 599.0, "PBEsol": 576.0, "RPBE": 575.0}], "agreement": {"margin": 10.0, "all methods": {"on_each_member's_sign": {"agree": 2, "disagree": 0}, "on_each_pair's_order": {"agree": 1, "disagree": 0}}, "HSE06 against r²SCAN": {"on_each_member's_sign": {"agree": 2, "disagree": 0}, "on_each_pair's_order": {"agree": 1, "disagree": 0}, "mean_difference": 4.0, "mean_absolute_difference_as_percent_of_the_mean_size": 0.7, "mean_absolute_difference_in_changes_between_members_as_percent_of_their_mean_size": 10.5}, "PBEsol against r²SCAN": {"on_each_member's_sign": {"agree": 2, "disagree": 0}, "on_each_pair's_order": {"agree": 1, "disagree": 0}, "mean_difference": -12.0, "mean_absolute_difference_as_percent_of_the_mean_size": 2.0, "mean_absolute_difference_in_changes_between_members_as_percent_of_their_mean_size": 63.2}, "RPBE against r²SCAN": {"on_each_member's_sign": {"agree": 2, "disagree": 0}, "on_each_pair's_order": {"agree": 1, "disagree": 0}, "mean_difference": -18.5, "mean_absolute_difference_as_percent_of_the_mean_size": 3.1, "mean_absolute_difference_in_changes_between_members_as_percent_of_their_mean_size": 5.3}}}]}